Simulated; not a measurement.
{"material": "Pnma PtSi(101) on Ia-3 La₂O₃(110)", "family": "metals on semiconductors and insulators", "design": {"substrate": "La2O3 Ia-3", "film": "PtSi", "fit": 1}, "method": "One abrupt interface between two stoichiometric slabs in vacuum, at 0 K, with the film strained to the substrate. Indices are on the axes of each space group's standard setting. Each crystal was relaxed beforehand in r²SCAN+rVV10 in VASP. The learned potential PET-MAD ranked its faces and endings, and with D3 chose the arrangement, and but for magnetic metals and some other magnets set the film's thinning and inner displacements and each slab's far face, which DFT holds as they are. r²SCAN+rVV10 in our DFT code (PAW, 480 eV, dipole correction) relaxed up to 6 Å on each side of the interface, and the same atoms of each slab alone, for up to three pairs of endings. The values are those of the pair with the highest work of separation less the cost of its two cuts, which is the potential's less what the bare slabs gain in DFT. Band edges are those of the unstrained bulk crystals in HSE06, plus any spin–orbit shift from r²SCAN in VASP, lined up by the atoms' potentials in each slab's middle, and followed to the interface along any field there.", "check_against_measurements": {"summary": "The barriers were compared with published measurements on 249 pairs, whatever face was measured and with a pair's two barriers related by its measured gap, and were 0.45 eV off for electrons and 0.53 for holes (root mean square), with the largest misses on wide gaps. Their differences between two substrates under one metal beat predicting none, though for electrons only narrowly without the gaps of over 5 eV, but those between two metals on one substrate didn't: they were 0.44 eV off against 0.38, though 70% of those measured at 0.2 eV or more had the right sign. The works were compared with those of 62 pairs, mostly from liquid drops on ceramics or glass and then raised by 28% (the median by which the solid metals' calculated surface energies exceed their liquids' measured surface tensions), and were 0.76 J/m² too high on average, most of all on nitrides, SiC and diamond, and their differences were worse than predicting none (1.04 against 0.54 J/m²). The dipole is unchecked. Where two metals' barriers were calculated to differ by 0.65 eV or more, the measured difference was typically a third of that, so a ranking of metals is the calculation's, and may not hold in real contacts. The 25 electron barriers that were calculated at 0.6 eV or less, with 1.5 eV or more for holes, were 0.5 eV too low on average. About a fifth of the library was added after this comparison: most of its magnets, ordered alloys and semimetals, every crystal of over 24 atoms, and those with Pr, Nd or a noble gas. Eleven electron barriers with those metals, seven of them Cr's, were then 0.77 eV off, or 0.43 without Cr on BN, which was 2.2 eV too low. Three more were stopped unfinished.", "properties": {"electron barrier": {"bar": "missed, with an error in a change of substrate of 0.63 eV, against a bar of 0.40 and 1.31 for predicting no change", "least_change_taken_as_resolved": "0.65 eV"}, "hole barrier": {"bar": "missed, with an error in a change of substrate of 0.80 eV, against a bar of 0.40 and 1.71 for predicting no change", "least_change_taken_as_resolved": "0.8 eV"}}, "failed": {"a barrier's change between two metals on one substrate": "an error of 0.44 eV, against a bar of 0.40 and 0.38 for predicting no change", "work of separation": "an error in a change of 1.04 J/m², against a bar of 0.45 and 0.54 for predicting no change"}}, "known_limit": "Against measurements of liquid metals on crystals with a gap, this method's works of separation did worse than predicting no change. They are those of ideal, clean faces, and can be many times the measured ones, above all on diamond, SiC and nitrides.", "warnings": ["Only those faces of La₂O₃ that have small cells were tried, so it may have one of lower energy.", "Nothing tests how far the two crystals would react in time, or whether this interface could be grown. Other faces, endings or oxygen contents can give very different values."], "caution": "Some of these results are doubtful; see the notes after them.", "substrate": {"formula": "La2O3", "space_group": "Ia-3", "lattice_lengths_A": [11.335, 11.335, 11.335], "face": "(110)", "cells_in_the_ending": 1, "outer_planes_before_relaxing": "LaO₃, La₃O₃ at 0.4 Å, La₃O₄ at 2.2 Å, LaO₂ at 2.5 Å", "on_the_relaxed_bare_face": "each element's outermost atom lies at a depth of 0.0 Å for O and 0.1 Å for La", "hse06_gap_eV": 4.91, "r2scan_rvv10_gap_without_spin_orbit_coupling_eV": 3.78, "spin_orbit_coupling_included": true, "bare_ionisation_energy_eV": 5.17, "bare_electron_affinity_eV": 0.26}, "film": {"formula": "PtSi", "space_group": "Pnma", "lattice_lengths_A": [5.611, 3.606, 5.932], "face": "(101)", "cells_in_the_ending": 1, "outer_planes_before_relaxing": "Pt₂Si, Si at 0.9 Å, Si at 1.7 Å, Pt₂Si at 2.5 Å", "on_the_relaxed_bare_face": "each element's outermost atom lies at a depth of 0.0 Å for Si and 0.1 Å for Pt", "note": "The lattice lengths are the unstrained crystal's, and the bare levels the strained film's.", "bare_work_function_eV": 5.06}, "fit": "6 cells of PtSi(101) on 2 of La₂O₃(110), with [010] along [001], in 181.7 Å² and 344 atoms; the film is strained by +4.8% and −1.8% in the plane and −1.7% along its normal", "values": {"electron_barrier_eV": 2.62, "hole_barrier_eV": 2.29, "work_of_separation_J_per_m2": 1.23, "shortest_distance_across_A": 1.63, "interface_dipole_eV": 2.18}, "standard_errors": {}, "definitions": {"electron_barrier_eV": "The substrate's conduction edge less the Fermi level.", "hole_barrier_eV": "The Fermi level less the substrate's valence edge.", "work_of_separation_J_per_m2": "The energy to part the interface into two relaxed slabs, with the film still strained.", "shortest_distance_across_A": "The shortest distance between an atom of the substrate and one of the film.", "interface_dipole_eV": "How far joining raises the film's levels against the substrate's, from where a common vacuum level puts them."}, "search": ["the learned potential PET-MAD, with D3's dispersion, relaxed 32 placings of 2 pairs of endings, and has a work of separation of 1.25 J/m² for this one", "La₂O₃ ends, before relaxing and in one cell of its face, in LaO₃, La₃O₃ at 0.4 Å, La₃O₄ at 2.2 Å, LaO₂ at 2.5 Å", "PtSi ends, before relaxing and in one cell of its face, in Pt₂Si, Si at 0.9 Å, Si at 1.7 Å, Pt₂Si at 2.5 Å"], "other_endings": ["in the same DFT with La₂O₃ ending in La₃O₄, LaO₂ at 0.4 Å, LaO₃ at 2.0 Å, La₃O₃ at 2.4 Å, which ranks 0.11 J/m² behind: electron barrier 3.06 eV, hole barrier 1.85 eV, dipole +1.87 eV and work of separation 1.12 J/m², with a bare ionisation energy of 5.04 eV for La₂O₃ and Si–O nearest across (its joined cell's furthest atom, of Si, moved 1.44 Å; less sure, for a rearranged joined cell)"], "bonding": "shortest distance across 1.63 Å (Si–O, the film's atom first); contacts within 1.17 times their covalent radii and 0.7 Å of both atoms' shortest: Si–O 1.7 per nm² at 1.63–1.66 Å, Pt–La 5.5 per nm² at 3.09–3.83 Å, Si–La 1.7 per nm² at 3.44–3.65 Å", "structure": {"cell_A": [[6.544, 9.255, 0.0], [-13.088, 9.255, 0.0], [0.0, 0.0, 44.8]], "symbols": "La O O O La La O O O La O La O O La La O O La O La O O O La La O O O La O La O O La La O O La O La O O O La La O O O La O La O O La La O O La O La O O O La La O O O La O La O O La La O O La O La O O O La La O O O La O La O O La La O O La O La O O O La La O O O La O La O O La La O O La O La O O O La La O O O La O La O O La La O O La O La O O O La La O O O La O La O O La La O O La O La O O O La La O O O La O La O O La La O O La O La O O O La La O O O La O La O O La La O O La O Pt Pt Si Si Si Si Pt Pt Pt Pt Si Si Si Si Pt Pt Pt Pt Si Si Si Si Pt Pt Pt Pt Si Si Si Si Pt Pt Pt Pt Si Si Si Si Pt Pt Pt Pt Si Si Si Si Pt Pt Pt Pt Si Si Si Si Pt Pt Pt Pt Si Si Si Si Pt Pt Pt Pt Si Si Si Si Pt Pt Pt Pt Si Si Si Si Pt Pt Pt Pt Si Si Si Si Pt Pt Pt Pt Si Si Si Si Pt Pt Pt Pt Si Si Si Si Pt Pt Pt Pt Si Si Si Si Pt Pt Pt Pt Si Si Si Si Pt Pt Pt Pt Si Si Si Si Pt Pt Pt Pt Si Si Si Si Pt Pt Pt Pt Si Si Si Si Pt Pt", "substrate_atoms": 200, "positions_from_the_learned_potential_A": [[1.87, 5.61, 6.8], [5.87, 8.56, 6.9], [-7.52, 10.19, 6.85], [-8.88, 14.8, 6.98], [-8.38, 12.46, 7.04], [-1.84, 7.83, 7.01], [-6.15, 12.77, 7.3], [2.18, 3.46, 7.2], [-0.43, 5.98, 7.09], [-5.23, 10.53, 7.2], [-0.83, 9.18, 8.52], [4.75, 7.07, 8.6], [2.24, 6.88, 8.68], [-0.58, 2.4, 8.83], [-1.57, 4.6, 8.82], [-8.21, 9.25, 8.87], [-5.93, 16.08, 8.92], [-8.82, 11.6, 9.15], [-11.32, 11.45, 9.13], [-5.81, 9.37, 9.17], [-1.45, 7.96, 10.71], [-5.98, 12.73, 10.74], [-8.75, 15.23, 10.73], [-0.54, 5.66, 10.85], [1.82, 6.04, 10.91], [-4.75, 10.68, 10.91], [2.22, 3.69, 10.98], [0.87, 8.36, 11.05], [-12.2, 10.14, 11.06], [-8.35, 12.87, 11.12], [4.17, 9.25, 12.59], [-5.09, 14.01, 12.66], [-2.49, 7.17, 12.68], [-9.03, 11.27, 12.8], [4.91, 6.94, 12.89], [1.64, 2.31, 12.89], [-0.78, 2.61, 12.98], [2.49, 6.72, 13.1], [1.82, 9.12, 13.12], [-7.44, 13.89, 13.19], [-4.72, 10.28, 14.67], [2.38, 3.73, 14.74], [-0.9, 5.52, 14.75], [-12.05, 10.21, 14.83], [-1.82, 7.83, 14.9], [-8.37, 12.46, 14.9], [0.55, 8.24, 14.96], [5.5, 7.94, 15.04], [-7.1, 10.42, 15.05], [1.45, 5.92, 15.12], [-7.33, 13.81, 16.6], [1.45, 2.45, 16.67], [-4.31, 11.53, 16.69], [2.72, 7.07, 16.81], [-8.18, 9.25, 16.9], [-1.64, 4.63, 16.9], [-9.26, 11.44, 16.99], [-2.23, 6.98, 17.11], [-7.99, 16.06, 17.13], [0.78, 4.7, 17.2], [-7.99, 12.59, 18.67], [0.55, 8.09, 18.75], [-12.05, 10.57, 18.76], [-7.1, 10.27, 18.83], [-4.72, 10.68, 18.9], [1.82, 6.05, 18.9], [5.5, 8.3, 18.97], [-5.65, 12.99, 19.05], [-8.92, 14.78, 19.06], [-1.82, 8.23, 19.13], [0.9, 4.59, 20.57], [-8.38, 9.38, 20.69], [-9.07, 11.79, 20.62], [-5.74, 15.9, 20.83], [-11.46, 11.54, 20.93], [4.93, 6.99, 20.93], [2.51, 7.27, 20.95], [-4.09, 11.36, 21.07], [-1.43, 4.49, 21.12], [-10.74, 9.21, 21.17], [1.84, 5.7, 22.66], [5.74, 8.29, 22.85], [-7.53, 10.26, 22.74], [-8.73, 14.89, 22.78], [-8.3, 12.58, 22.78], [-1.85, 7.8, 22.95], [-5.93, 12.93, 23.08], [2.37, 3.37, 22.98], [-0.53, 5.76, 23.06], [-5.13, 10.5, 23.15], [-0.65, 9.35, 24.24], [4.64, 7.12, 24.74], [2.32, 7.03, 24.46], [-0.33, 2.67, 24.37], [-4.64, 13.7, 24.88], [-8.19, 9.25, 24.83], [-5.91, 15.83, 25.23], [-8.64, 12.02, 25.08], [-11.29, 11.56, 24.96], [-5.89, 9.32, 24.96], [-1.4, 14.86, 6.8], [-3.95, 8.56, 6.9], [2.3, 10.19, 6.85], [-5.61, 5.54, 6.98], [1.44, 12.46, 7.04], [-5.11, 17.09, 7.01], [-2.88, 3.51, 7.3], [-1.09, 12.71, 7.2], [-3.7, 15.23, 7.09], [4.59, 10.53, 7.2], [-10.64, 9.18, 8.52], [-5.07, 7.07, 8.6], [-7.58, 6.88, 8.68], [-3.85, 11.66, 8.83], [-4.84, 13.86, 8.82], [1.6, 9.25, 8.87], [-2.66, 6.83, 8.92], [1.0, 11.6, 9.15], [-1.5, 11.45, 9.13], [4.0, 9.37, 9.17], [-4.72, 17.21, 10.71], [-2.71, 3.47, 10.74], [-5.48, 5.98, 10.73], [-3.82, 14.91, 10.85], [-7.99, 6.04, 10.91], [-1.47, 1.43, 10.91], [-1.05, 12.94, 10.98], [-8.95, 8.36, 11.05], [-2.39, 10.14, 11.06], [-5.08, 3.62, 11.12], [-5.65, 9.25, 12.59], [-1.82, 4.76, 12.66], [-5.76, 16.42, 12.68], [0.78, 11.27, 12.8], [-4.91, 6.94, 12.89], [-1.64, 11.57, 12.89], [-4.06, 11.86, 12.98], [-7.33, 6.72, 13.1], [-7.99, 9.12, 13.12], [-4.17, 4.64, 13.19], [-1.45, 1.02, 14.67], [-0.9, 12.98, 14.74], [-4.17, 14.77, 14.75], [-2.23, 10.21, 14.83], [-5.09, 17.09, 14.9], [1.45, 12.46, 14.9], [-9.27, 8.24, 14.96], [-4.31, 7.94, 15.04], [2.72, 10.42, 15.05], [-8.37, 5.92, 15.12], [-4.06, 4.56, 16.6], [-1.82, 11.7, 16.67], [-1.04, 2.27, 16.69], [-7.1, 7.07, 16.81], [1.64, 9.25, 16.9], [-4.91, 13.88, 16.9], [0.55, 11.44, 16.99], [-5.5, 16.24, 17.11], [-4.72, 6.81, 17.13], [-2.49, 13.95, 17.2], [-4.72, 3.34, 18.67], [-9.27, 8.09, 18.75], [-2.23, 10.57, 18.76], [2.72, 10.27, 18.83], [-1.45, 1.42, 18.9], [-7.99, 6.05, 18.9], [-4.31, 8.3, 18.97], [-2.38, 3.73, 19.05], [-5.65, 5.53, 19.06], [-11.64, 8.23, 19.13], [-2.41, 13.87, 20.58], [1.42, 9.39, 20.7], [0.75, 11.81, 20.64], [-2.48, 6.61, 20.79], [-1.67, 11.54, 20.94], [-4.9, 6.94, 20.91], [-7.33, 7.25, 20.93], [-0.79, 2.05, 21.07], [-4.71, 13.76, 21.14], [-0.92, 9.25, 21.13], [-7.97, 5.66, 22.66], [-4.21, 8.37, 22.7], [2.33, 10.22, 22.75], [-5.55, 5.59, 22.76], [1.47, 12.52, 22.82], [-5.04, 17.12, 23.0], [-2.72, 3.62, 22.95], [-0.99, 12.51, 23.06], [-3.83, 15.01, 23.12], [-1.78, 1.28, 23.18], [-10.58, 9.56, 24.22], [-5.17, 7.16, 24.68], [-7.62, 7.14, 24.34], [-3.6, 11.74, 24.45], [-1.65, 4.66, 24.81], [1.69, 9.19, 24.85], [-2.94, 6.47, 24.54], [1.09, 11.81, 25.1], [-1.48, 11.27, 25.02], [4.01, 9.25, 24.94], [-6.61, 16.65, 37.89], [2.07, 8.21, 37.85], [-6.48, 14.24, 38.0], [4.01, 6.86, 37.3], [3.35, 9.62, 36.5], [-5.88, 16.17, 35.74], [5.22, 8.32, 35.52], [-5.75, 13.77, 35.51], [3.27, 9.69, 34.04], [-7.67, 15.11, 33.98], [3.46, 7.24, 33.9], [-5.75, 13.77, 33.14], [-6.36, 16.5, 32.45], [4.13, 9.2, 31.69], [-4.41, 15.17, 31.62], [4.31, 6.82, 31.51], [-6.24, 16.65, 30.13], [2.21, 8.01, 29.95], [-6.2, 14.27, 29.69], [4.08, 6.59, 29.06], [3.6, 9.46, 28.36], [-5.78, 15.87, 26.9], [5.44, 7.97, 27.77], [-6.21, 13.14, 27.56], [-0.07, 12.02, 37.89], [-4.48, 12.84, 37.85], [0.07, 9.62, 38.0], [-2.54, 11.48, 37.3], [-3.19, 14.25, 36.5], [0.67, 11.54, 35.74], [-1.33, 12.95, 35.52], [0.8, 9.14, 35.51], [-3.28, 14.32, 34.04], [-1.12, 10.48, 33.98], [-3.08, 11.87, 33.9], [0.8, 9.15, 33.14], [0.18, 11.87, 32.45], [-2.54, 13.67, 31.68], [2.13, 10.53, 31.62], [-2.42, 11.2, 31.49], [0.06, 11.7, 30.12], [-4.26, 12.86, 29.9], [0.17, 9.33, 29.86], [-2.29, 11.55, 29.06], [-2.86, 14.22, 28.35], [1.13, 12.05, 26.72], [-0.94, 12.91, 27.69], [1.27, 9.9, 27.84], [-10.98, 10.48, 37.89], [-2.29, 2.04, 37.85], [-10.84, 8.07, 38.0], [-0.36, 0.69, 37.3], [-1.01, 3.45, 36.5], [-10.24, 10.0, 35.74], [0.85, 2.15, 35.52], [-10.11, 7.6, 35.51], [-1.1, 3.52, 34.04], [-12.03, 8.94, 33.98], [-0.9, 1.07, 33.9], [-10.11, 7.6, 33.14], [-10.72, 10.33, 32.45], [-0.25, 3.0, 31.73], [-8.78, 9.01, 31.63], [-0.02, 0.62, 31.57], [-10.57, 10.42, 30.08], [-2.01, 1.87, 30.06], [-10.51, 7.98, 29.8], [-0.21, 0.44, 29.11], [-0.87, 3.42, 28.17], [-9.97, 9.68, 27.75], [1.07, 1.96, 27.85], [-10.03, 7.18, 27.64], [-4.43, 5.86, 37.89], [-8.84, 6.67, 37.85], [-4.29, 3.45, 38.0], [-6.9, 5.31, 37.3], [-7.55, 8.08, 36.5], [-3.7, 5.37, 35.74], [-5.69, 6.78, 35.52], [-3.57, 2.97, 35.51], [-7.64, 8.15, 34.04], [-5.48, 4.31, 33.98], [-7.45, 5.7, 33.9], [-3.56, 2.98, 33.14], [-4.18, 5.7, 32.45], [-6.86, 7.54, 31.72], [-2.25, 4.36, 31.64], [-6.75, 5.03, 31.56], [-4.28, 5.48, 30.1], [-8.5, 6.66, 30.03], [-4.12, 3.13, 29.9], [-6.65, 5.25, 29.15], [-7.34, 8.02, 28.26], [-3.32, 5.23, 27.72], [-5.35, 6.65, 27.77], [-3.27, 2.74, 27.74], [-8.8, 13.57, 37.89], [-0.11, 5.13, 37.85], [-8.66, 11.16, 38.0], [1.82, 3.77, 37.3], [1.17, 6.54, 36.5], [-8.06, 13.09, 35.74], [3.04, 5.24, 35.52], [-7.93, 10.68, 35.51], [1.09, 6.61, 34.04], [-9.85, 12.02, 33.98], [1.28, 4.16, 33.9], [-7.93, 10.69, 33.14], [-8.54, 13.41, 32.45], [1.94, 6.11, 31.69], [-6.6, 12.08, 31.61], [2.16, 3.68, 31.58], [-8.45, 13.55, 30.11], [0.1, 4.86, 30.12], [-8.29, 11.12, 29.92], [2.07, 3.62, 29.17], [1.39, 6.23, 28.41], [-8.32, 12.52, 26.61], [3.26, 4.86, 27.64], [-7.57, 10.53, 27.77], [-2.25, 8.94, 37.89], [-6.66, 9.76, 37.85], [-2.11, 6.53, 38.0], [-4.72, 8.4, 37.3], [-5.37, 11.16, 36.5], [-1.52, 8.46, 35.74], [-3.51, 9.87, 35.52], [-1.38, 6.05, 35.51], [-5.46, 11.24, 34.04], [-3.3, 7.4, 33.98], [-5.27, 8.79, 33.9], [-1.38, 6.06, 33.14], [-2.0, 8.78, 32.45], [-4.7, 10.61, 31.71], [-0.06, 7.45, 31.63], [-4.54, 8.09, 31.55], [-2.13, 8.55, 30.09], [-6.32, 9.63, 30.06], [-1.92, 6.2, 29.85], [-4.44, 8.39, 29.05], [-5.11, 11.09, 28.29], [-1.0, 8.51, 27.64], [-3.1, 9.83, 27.73], [-0.91, 6.04, 27.73]], "relaxed_positions_A": [[1.87, 5.61, 6.8], [5.87, 8.56, 6.9], [-7.52, 10.19, 6.85], [-8.88, 14.8, 6.98], [-8.38, 12.46, 7.04], [-1.84, 7.83, 7.01], [-6.15, 12.77, 7.3], [2.18, 3.46, 7.2], [-0.43, 5.98, 7.09], [-5.23, 10.53, 7.2], [-0.83, 9.18, 8.52], [4.75, 7.07, 8.6], [2.24, 6.88, 8.68], [-0.58, 2.4, 8.83], [-1.57, 4.6, 8.82], [-8.21, 9.25, 8.87], [-5.93, 16.08, 8.92], [-8.82, 11.6, 9.15], [-11.32, 11.45, 9.13], [-5.81, 9.37, 9.17], [-1.45, 7.96, 10.71], [-5.98, 12.73, 10.74], [-8.75, 15.23, 10.73], [-0.54, 5.66, 10.85], [1.82, 6.04, 10.91], [-4.75, 10.68, 10.91], [2.22, 3.69, 10.98], [0.87, 8.36, 11.05], [-12.2, 10.14, 11.06], [-8.35, 12.87, 11.12], [4.17, 9.25, 12.59], [-5.09, 14.01, 12.66], [-2.49, 7.17, 12.68], [-9.03, 11.27, 12.8], [4.91, 6.94, 12.89], [1.64, 2.31, 12.89], [-0.78, 2.61, 12.98], [2.49, 6.72, 13.1], [1.82, 9.12, 13.12], [-7.44, 13.89, 13.19], [-4.72, 10.28, 14.67], [2.38, 3.73, 14.74], [-0.9, 5.52, 14.75], [-12.05, 10.21, 14.83], [-1.82, 7.83, 14.9], [-8.37, 12.46, 14.9], [0.55, 8.24, 14.96], [5.5, 7.94, 15.04], [-7.1, 10.42, 15.05], [1.45, 5.92, 15.12], [-7.33, 13.81, 16.6], [1.45, 2.45, 16.67], [-4.31, 11.53, 16.69], [2.72, 7.07, 16.81], [-8.18, 9.25, 16.9], [-1.64, 4.63, 16.9], [-9.26, 11.44, 16.99], [-2.23, 6.98, 17.11], [-7.99, 16.06, 17.13], [0.78, 4.7, 17.2], [-7.99, 12.59, 18.67], [0.55, 8.09, 18.75], [-12.05, 10.57, 18.76], [-7.1, 10.27, 18.83], [-4.72, 10.68, 18.9], [1.82, 6.05, 18.9], [5.5, 8.3, 18.97], [-5.65, 12.99, 19.05], [-8.92, 14.78, 19.06], [-1.82, 8.23, 19.13], [0.88, 4.59, 20.6], [-8.38, 9.38, 20.68], [-9.06, 11.78, 20.65], [-5.75, 15.91, 20.86], [-11.48, 11.53, 20.92], [4.92, 6.99, 20.91], [2.5, 7.26, 20.97], [-4.08, 11.36, 21.1], [-1.45, 4.47, 21.14], [-10.74, 9.21, 21.19], [1.84, 5.68, 22.66], [5.72, 8.28, 22.9], [-7.52, 10.24, 22.77], [-8.75, 14.87, 22.8], [-8.33, 12.54, 22.79], [-1.85, 7.79, 22.96], [-5.96, 12.92, 23.07], [2.35, 3.35, 23.01], [-0.53, 5.76, 23.1], [-5.12, 10.49, 23.17], [-0.71, 9.38, 24.35], [4.61, 7.09, 24.71], [2.29, 7.01, 24.49], [-0.35, 2.64, 24.44], [-4.75, 13.71, 24.83], [-8.16, 9.21, 24.85], [-6.06, 15.77, 25.44], [-8.69, 12.04, 25.16], [-11.3, 11.51, 24.96], [-5.88, 9.31, 25.02], [-1.4, 14.86, 6.8], [-3.95, 8.56, 6.9], [2.3, 10.19, 6.85], [-5.61, 5.54, 6.98], [1.44, 12.46, 7.04], [-5.11, 17.09, 7.01], [-2.88, 3.51, 7.3], [-1.09, 12.71, 7.2], [-3.7, 15.23, 7.09], [4.59, 10.53, 7.2], [-10.64, 9.18, 8.52], [-5.07, 7.07, 8.6], [-7.58, 6.88, 8.68], [-3.85, 11.66, 8.83], [-4.84, 13.86, 8.82], [1.6, 9.25, 8.87], [-2.66, 6.83, 8.92], [1.0, 11.6, 9.15], [-1.5, 11.45, 9.13], [4.0, 9.37, 9.17], [-4.72, 17.21, 10.71], [-2.71, 3.47, 10.74], [-5.48, 5.98, 10.73], [-3.82, 14.91, 10.85], [-7.99, 6.04, 10.91], [-1.47, 1.43, 10.91], [-1.05, 12.94, 10.98], [-8.95, 8.36, 11.05], [-2.39, 10.14, 11.06], [-5.08, 3.62, 11.12], [-5.65, 9.25, 12.59], [-1.82, 4.76, 12.66], [-5.76, 16.42, 12.68], [0.78, 11.27, 12.8], [-4.91, 6.94, 12.89], [-1.64, 11.57, 12.89], [-4.06, 11.86, 12.98], [-7.33, 6.72, 13.1], [-7.99, 9.12, 13.12], [-4.17, 4.64, 13.19], [-1.45, 1.02, 14.67], [-0.9, 12.98, 14.74], [-4.17, 14.77, 14.75], [-2.23, 10.21, 14.83], [-5.09, 17.09, 14.9], [1.45, 12.46, 14.9], [-9.27, 8.24, 14.96], [-4.31, 7.94, 15.04], [2.72, 10.42, 15.05], [-8.37, 5.92, 15.12], [-4.06, 4.56, 16.6], [-1.82, 11.7, 16.67], [-1.04, 2.27, 16.69], [-7.1, 7.07, 16.81], [1.64, 9.25, 16.9], [-4.91, 13.88, 16.9], [0.55, 11.44, 16.99], [-5.5, 16.24, 17.11], [-4.72, 6.81, 17.13], [-2.49, 13.95, 17.2], [-4.72, 3.34, 18.67], [-9.27, 8.09, 18.75], [-2.23, 10.57, 18.76], [2.72, 10.27, 18.83], [-1.45, 1.42, 18.9], [-7.99, 6.05, 18.9], [-4.31, 8.3, 18.97], [-2.38, 3.73, 19.05], [-5.65, 5.53, 19.06], [-11.64, 8.23, 19.13], [-2.41, 13.87, 20.62], [1.43, 9.39, 20.69], [0.77, 11.81, 20.69], [-2.48, 6.62, 20.83], [-1.66, 11.53, 20.93], [-4.91, 6.94, 20.9], [-7.34, 7.25, 20.97], [-0.81, 2.04, 21.11], [-4.71, 13.75, 21.12], [-0.92, 9.25, 21.16], [-7.97, 5.66, 22.69], [-4.2, 8.35, 22.76], [2.32, 10.19, 22.82], [-5.55, 5.58, 22.79], [1.48, 12.52, 22.85], [-5.05, 17.12, 22.97], [-2.7, 3.61, 23.04], [-0.97, 12.53, 23.09], [-3.87, 15.03, 23.17], [-1.81, 1.27, 23.23], [-10.56, 9.53, 24.26], [-5.15, 7.13, 24.69], [-7.6, 7.11, 24.42], [-3.63, 11.78, 24.51], [-1.6, 4.66, 24.83], [1.67, 9.16, 24.88], [-2.92, 6.45, 24.6], [1.1, 11.85, 25.19], [-1.48, 11.33, 25.02], [3.99, 9.21, 25.06], [-6.62, 16.71, 38.0], [2.06, 8.27, 37.96], [-6.49, 14.3, 38.11], [4.0, 6.91, 37.41], [3.34, 9.68, 36.61], [-5.89, 16.23, 35.86], [5.21, 8.38, 35.64], [-5.76, 13.82, 35.62], [3.26, 9.75, 34.15], [-7.68, 15.16, 34.09], [3.45, 7.3, 34.01], [-5.76, 13.83, 33.25], [-6.37, 16.55, 32.57], [4.13, 9.22, 31.84], [-4.4, 15.21, 31.74], [4.32, 6.85, 31.64], [-6.17, 16.67, 30.21], [2.24, 8.02, 30.06], [-6.13, 14.28, 29.81], [4.08, 6.58, 29.15], [3.57, 9.49, 28.44], [-5.9, 15.67, 27.09], [5.43, 7.99, 27.91], [-6.35, 13.15, 27.69], [-0.08, 12.08, 38.0], [-4.49, 12.89, 37.96], [0.06, 9.67, 38.11], [-2.55, 11.54, 37.41], [-3.2, 14.3, 36.61], [0.66, 11.6, 35.86], [-1.34, 13.0, 35.64], [0.79, 9.19, 35.62], [-3.29, 14.38, 34.15], [-1.13, 10.54, 34.09], [-3.09, 11.93, 34.01], [0.79, 9.2, 33.25], [0.17, 11.92, 32.57], [-2.52, 13.74, 31.82], [2.12, 10.57, 31.76], [-2.37, 11.28, 31.62], [0.11, 11.71, 30.23], [-4.21, 12.88, 30.03], [0.23, 9.33, 29.98], [-2.24, 11.62, 29.16], [-2.84, 14.26, 28.48], [1.16, 12.12, 26.79], [-0.87, 12.99, 27.82], [1.3, 10.04, 27.95], [-10.99, 10.54, 38.0], [-2.3, 2.1, 37.96], [-10.85, 8.13, 38.11], [-0.37, 0.74, 37.41], [-1.02, 3.51, 36.61], [-10.25, 10.06, 35.86], [0.84, 2.21, 35.64], [-10.12, 7.65, 35.62], [-1.11, 3.58, 34.15], [-12.04, 8.99, 34.09], [-0.91, 1.13, 34.01], [-10.12, 7.66, 33.25], [-10.73, 10.38, 32.57], [-0.23, 3.03, 31.85], [-8.76, 9.04, 31.78], [-0.03, 0.64, 31.68], [-10.49, 10.5, 30.22], [-2.07, 1.84, 30.19], [-10.44, 8.06, 29.91], [-0.21, 0.48, 29.22], [-0.82, 3.17, 28.45], [-10.0, 9.61, 27.8], [1.14, 1.89, 27.96], [-10.24, 7.1, 27.78], [-4.44, 5.91, 38.0], [-8.85, 6.72, 37.96], [-4.3, 3.5, 38.11], [-6.91, 5.37, 37.41], [-7.56, 8.13, 36.61], [-3.71, 5.43, 35.86], [-5.7, 6.84, 35.64], [-3.58, 3.02, 35.62], [-7.65, 8.21, 34.15], [-5.49, 4.37, 34.09], [-7.46, 5.76, 34.01], [-3.57, 3.03, 33.25], [-4.19, 5.75, 32.57], [-6.83, 7.59, 31.84], [-2.24, 4.39, 31.77], [-6.72, 5.09, 31.68], [-4.25, 5.47, 30.22], [-8.45, 6.72, 30.12], [-4.12, 3.13, 29.97], [-6.61, 5.34, 29.26], [-7.16, 8.1, 28.5], [-3.24, 5.39, 27.77], [-5.29, 6.71, 27.91], [-3.23, 2.91, 27.82], [-8.81, 13.62, 38.0], [-0.12, 5.18, 37.96], [-8.67, 11.21, 38.11], [1.81, 3.83, 37.41], [1.16, 6.59, 36.61], [-8.07, 13.14, 35.86], [3.03, 5.29, 35.64], [-7.94, 10.74, 35.62], [1.08, 6.66, 34.15], [-9.86, 12.08, 34.09], [1.27, 4.21, 34.01], [-7.94, 10.74, 33.25], [-8.55, 13.47, 32.57], [1.96, 6.15, 31.82], [-6.6, 12.12, 31.76], [2.15, 3.75, 31.69], [-8.39, 13.6, 30.23], [0.06, 4.82, 30.1], [-8.23, 11.19, 30.01], [2.07, 3.6, 29.26], [1.4, 6.27, 28.5], [-8.39, 12.45, 26.71], [3.26, 4.86, 27.76], [-7.63, 10.48, 27.88], [-2.26, 8.99, 38.0], [-6.67, 9.81, 37.96], [-2.12, 6.59, 38.11], [-4.73, 8.45, 37.41], [-5.38, 11.22, 36.61], [-1.52, 8.51, 35.86], [-3.52, 9.92, 35.64], [-1.39, 6.11, 35.62], [-5.47, 11.29, 34.15], [-3.31, 7.45, 34.09], [-5.28, 8.84, 34.01], [-1.39, 6.12, 33.25], [-2.01, 8.84, 32.57], [-4.66, 10.68, 31.85], [-0.05, 7.48, 31.76], [-4.5, 8.18, 31.68], [-2.06, 8.56, 30.18], [-6.25, 9.73, 30.18], [-1.93, 6.2, 29.94], [-4.39, 8.45, 29.17], [-5.1, 11.18, 28.34], [-0.88, 8.76, 27.64], [-3.07, 9.91, 27.87], [-0.87, 6.4, 27.86]], "largest_force_eV_per_A": 0.043}, "notes_on_the_results": {"warnings": ["The joined cell has rearranged, moving an atom of Si in PtSi by 1.4 Å, and another search could end elsewhere."]}, "run_times": ["structure search with the learned potential PET-MAD and D3 (344 atoms): 765 s on 16 vCPUs (AMD EPYC).", "r²SCAN+rVV10 potentials and edges of a bulk crystal in our DFT code (40 atoms): 14 s on 16 vCPUs (AMD EPYC).", "HSE06 band edges of a bulk crystal in our DFT code (40 atoms): 18 s on 60 vCPUs (AMD EPYC).", "r²SCAN+rVV10 relaxation of a slab in our DFT code, 2 runs (344 atoms): 2,291 to 3,805 s each on 60 vCPUs (Intel Xeon).", "r²SCAN+rVV10 single point of a slab in our DFT code, 2 runs (344 atoms): 993 to 1,569 s each on 60 vCPUs (AMD EPYC, Intel Xeon).", "r²SCAN+rVV10 relaxation of a slab in our DFT code, 3 runs (144 to 200 atoms): 397 to 556 s each on 16 vCPUs (AMD EPYC).", "r²SCAN+rVV10 single point of a slab in our DFT code, 3 runs (144 to 200 atoms): 204 to 592 s each on 16 vCPUs (AMD EPYC).", "r²SCAN+rVV10 relaxation of a slab in our DFT code, with no result as it stopped with an error, 4 runs: 898 to 1,464 s each on 16 vCPUs (AMD EPYC)."]}